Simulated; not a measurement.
{"reaction": "WCl4F2 + HF → WCl3F3 + HCl", "what": "Protolysis in the gas: the F of HF takes the place of Cl on W, and that leaves with its H.", "about": "One reaction of two uncharged molecules in the gas. The first is a precursor for atomic layer or chemical vapour deposition, a fragment of one or the product of its earlier exchanges, and the other a co-reactant, etchant, by-product or radical that it may meet. Such reactions run where doses overlap, and are only analogues of those on a surface. The reaction was listed by rule, so the same pair may react faster in another way, and its molecules may never have been made. Each is taken as a monomer, though some, such as BH3 and many of Al's, dimerise. Formulas show which atoms are joined, and no multiple bonds.", "method": {"program": "PySCF 2.15.1, in Gaussian basis sets with density fitting. Elements beyond Kr have scalar-relativistic core potentials, and lighter ones no relativity.", "search": "The learned potential OrbMol-v2 searched each molecule's shapes, conformers and spins. It sought the path from random guesses with the bonds half made, and by drawing the free molecules together, and followed each saddle down on both sides. Isomers of one complex are taken to interconvert freely.", "structures": "The lowest few forms of each molecule and the lowest path's saddles were relaxed in ωB97X-D3(BJ), in def2-TZVP with def2-SVP on C and H. So were that path's intermediates, and the reactants' complex and the deepest one where the potential binds them by over 34 kJ/mol, in one whole spin. That functional also gave the harmonic vibrations (by finite differences), the dipoles, the Mayer bond orders and the Hirshfeld charges, whose free atoms are spherical, spin-restricted Hartree–Fock ones.", "energies": "Single points on those structures in def2-TZVPD, with no counterpoise correction. ωB97M-V is the main method, and each molecule has the spin that is lowest in it. Open shells are unrestricted, and so is a singlet saddle, pair's complex or molecule with a partly filled d shell, where ωB97X-D3(BJ) finds that lower. Those states were tested for stability only in that functional, from which the others start. The d⁰ molecules of Cr, Ru and Os were tested too, unless a doubt says otherwise, but are taken as open shells only where all four functionals prefer that by 8 kJ/mol or more, since exact exchange favours it. Other singlet molecules are restricted and untested. r²SCAN has no exact exchange, and usually puts barriers too low. Spin–orbit coupling is left out, but for the levels of free O, OH and halogen atoms, which are from separate first-order PBE0 runs in our DFT code.", "CCSD(T)": "On restricted Hartree–Fock orbitals with a frozen core, in def2-TZVPP, plus MP2's change on going to def2-QZVPP. It isn't extrapolated to a complete basis. Transition metals' outer s and p shells, and the d shells of Ga to Br and In to I, are correlated in these valence bases with no counterpoise correction, which overbinds their saddles and complexes (by up to 26 kJ/mol, or 39%, in a few tests in MP2).", "thermal_terms": "Ideal gases at 1 bar, of rigid rotors with unscaled harmonic vibrations, each in one conformer. The entropy of modes under about 100 cm⁻¹ is damped by Grimme's formula. All the methods share these terms.", "rates": "Transition-state theory from the free reactants over each saddle, with Eckart's tunnelling. That is in series with their meeting, as hard spheres 5 Å across, and with the products' parting, by detailed balance with such a meeting (or for a single product, with its falling apart at kT/h). They're forward rates, in the limit of high pressure, with any complex in a steady state. An error of 10 kJ/mol changes one eightfold at 300 °C. The shared entropies' error can be tenfold too, and isn't in the spread."}, "known_errors": ["Against measurements on small molecules, ωB97M-V missed three of our five marks. Its reaction enthalpies are off by 7 kJ/mol on average (8%) in 27 cases with no transition metal, which passed, and by 20 (24%) in 14 with one, which missed. Its 16 rates of abstraction are off threefold on average, which passed. Its 12 other rates are off twentyfold, and their changes between like cases by 106%, which missed. The worst are its only two of transition metals: Ti(NMe2)4 with NH3 is ten million times too slow, for no known reason, and Fe(CO)4 with H2, which changes spin, 20,000 times too fast. Its 20 activation energies are off by 7 kJ/mol (42%), which missed. In that order CCSD(T), which lacks that Ti case, is off by 6%, 16%, elevenfold, eightfold and 21%. Four more cases have no calculated rate. Nearly all the rates are of silanes and germanes, and none is of Mo, W, Ru, Rh or Ir, nor of an exchange between centres, a silylation, an addition to an oxo or a transfer of O.", "In 47 random cases with a rate, most of them small, a separate search from other random starts gave one over ten times higher in 1 (2%), by 300,000 times, and over ten times lower in 2.", "DFT refines only the potential's lowest saddle for a stage, unless that fails. "], "molecules": {"WCl4F2": {"spin": "singlet", "reacting_bonds": ["W–Cl 2.27 Å, order 1.15"], "charges_e": ["W +0.70"], "dipole_D": 0.01, "symmetry_number": 8}, "HF": {"spin": "singlet", "reacting_bonds": ["H–F 0.93 Å, order 0.97"], "dipole_D": 1.9, "symmetry_number": 1}, "WCl3F3": {"spin": "singlet", "reacting_bonds": ["W–F 1.84 Å, order 1.09"], "charges_e": ["W +0.76"], "dipole_D": 0.74, "symmetry_number": 2}, "HCl": {"spin": "singlet", "reacting_bonds": ["H–Cl 1.28 Å, order 0.99"], "dipole_D": 1.26, "symmetry_number": 1}}, "reaction_enthalpy_at_298_K_kJ_mol": {"ωB97M-V": -36.2, "PW6B95-D3(BJ)": -25.2, "PBE0-D3(BJ)": -23.4, "r²SCAN-D4": -34.2, "CCSD(T)": -26.3, "range": "12.8 kJ/mol, 44% of their mean size", "signs": "agree"}, "of_which_zero_point_kJ_mol": -3.8, "reaction_entropy_at_298_K_J_mol_K": 14.4, "ωB97M-V_reaction_free_energy_at_1_bar_kJ_mol": {"100 °C": -41.7, "200 °C": -43.2, "300 °C": -44.8, "400 °C": -46.3}, "paths": [{"whole_spin": "singlet", "tries": 192, "path": "The lowest found. A lower one may exist.", "stages": [{"saddle_between": "the reactants' complex and the products' complex, by descents in DFT", "imaginary_mode_cm-1": "463i", "enthalpy_over_the_free_reactants_at_298_K_kJ_mol": {"ωB97M-V": 58.4, "PW6B95-D3(BJ)": 65.5, "PBE0-D3(BJ)": 65.6, "r²SCAN-D4": 50.2, "CCSD(T)": 69.9, "range": "19.7 kJ/mol, 32% of their mean size", "signs": "agree"}, "of_which_zero_point_kJ_mol": -1.6, "entropy_at_298_K_J_mol_K": -141.8, "parting": ["W–Cl 2.72 Å, order 0.51", "H–F 1.22 Å, order 0.34"], "forming": ["W–F 2.10 Å, order 0.54", "H–Cl 1.46 Å, order 0.60"], "charge_on_the_first_reactants_atoms_e": 0.05, "structure_Å": "W 0.00 0.00 0.00; Cl 0.32 2.20 -0.30; Cl -1.38 0.29 -2.33; Cl 1.94 -0.51 1.07; Cl -0.89 -2.06 -0.13; F 1.15 -0.38 -1.39; F -0.44 0.20 1.78; F -2.02 0.58 0.12; H -2.12 0.56 -1.10"}]}], "rates": {"°C": [100, 200, 300, 400], "log10_rate_constant_cm3_per_molecule_and_s": {"ωB97M-V": [-21.9, -20.0, -18.8, -17.9], "PW6B95-D3(BJ)": [-22.9, -20.8, -19.4, -18.4], "PBE0-D3(BJ)": [-22.9, -20.8, -19.4, -18.4], "r²SCAN-D4": [-20.8, -19.1, -18.0, -17.2], "CCSD(T)": [-23.5, -21.3, -19.8, -18.8], "range": [2.7, 2.2, 1.8, 1.6]}, "ωB97M-V_log10_chance_per_collision": [-12.6, -10.8, -9.6, -8.7], "ωB97M-V_limited_at_300_°C_by": "a saddle", "ωB97M-V_tunnelling_factor_at_the_highest_saddle": [1.2, 1.1, 1.1, 1.0]}, "run_times": ["search over shapes, conformers and spins, with the learned potential OrbMol-v2, 4 runs (2 to 7 atoms): 10 to 25 s each on 4 vCPUs (AMD EPYC).", "ωB97X-D3(BJ) relaxations and vibrations, and single points in four functionals, in PySCF, 2 runs (7 atoms): 565 to 568 s each on 8 vCPUs (AMD EPYC).", "ωB97X-D3(BJ) relaxations and vibrations, and single points in four functionals, in PySCF, 2 runs (2 atoms): 8 to 10 s each on 4 vCPUs (AMD EPYC).", "search for a reaction's path, with the learned potential OrbMol-v2, 2 runs (9 atoms): 103 to 166 s each on 16 vCPUs (Intel Xeon).", "ωB97X-D3(BJ) saddle search and vibrations, and single points in four functionals, in PySCF (9 atoms): 2,897 s on 8 vCPUs (AMD EPYC).", "CCSD(T) in a triple-zeta basis, and MP2 in that and a quadruple-zeta one, in PySCF, 3 runs (7 to 9 atoms): 1,007 to 4,059 s each on 16 vCPUs (AMD EPYC).", "CCSD(T) in a triple-zeta basis, and MP2 in that and a quadruple-zeta one, in PySCF, 2 runs (2 atoms): 4 s each on 4 vCPUs (AMD EPYC)."]}